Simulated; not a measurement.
{"property": "segregation of a dopant, solute or vacancy to a planar fault", "host": "W", "host_structure": "bcc", "fault": "coherent twin boundary on (1 1 2)", "guest": "Se on a site of W", "series": ["Guests on sites of W at the coherent twin boundary on (1 1 2) in bcc W"], "definition": "A segregation energy is that of the cell with the guest at a site, less that with it at the reference, 9.1 Å from the fault's middle. A negative one means that the fault binds the guest. The crystal is mirrored across the boundary.", "method": "r²SCAN, with plane waves and PAW, in a fixed periodic cell of 168 sites, in which the faults lie 18 Å apart and the guest 9.0 Å from its images. The learned potential PET-MAD, which knows no charge, relaxed 15 starts, with the guest or its neighbours pushed off each site. r²SCAN relaxed every atom, from each ideal site, keeping each start's symmetry, with each grain's centre held sideways, and also the joint centre of the two twin planes. The plane waves faded out smoothly about a cutoff of 450 eV, with Gaussian smearing of 0.2 eV, and energies are taken to zero width. It was relaxed on 4×4×1 k-points, and its energy is on 7×7×2. The DFT code's search for lower electronic states ran on each final structure, on the coarser mesh, and included magnetic ones. PBEsol and RPBE repeated the main sites as single points on r²SCAN's structures, at 330 and 330 eV. The structures were scaled by 0.995 for PBEsol and 1.009 for RPBE, which brings the pure host to that functional's own volume. There is no spin–orbit coupling, and no vibration or temperature. Neighbours are listed out to 3.35 Å, or to 1.22 times the nearest one's distance if that is more.", "known_errors": "These segregation energies haven't been checked against measurements. Wider or longer cells, or denser k-meshes, moved the energies of ten substitutional solutes in nonmagnetic elemental metals by 0.005 eV (5%) on average, and at most by 0.02. Larger cells weren't tried in compounds. A search with three times the starts and no symmetry changed one of 13 cases drawn at random, none of them an interstitial, by over 0.01 eV. That was Ni in TiN, by 0.06, which can leave its site in several directions. A metal's expansion is an estimate, corrected by the finer mesh's stress and a guessed stiffness, and can differ by 0.05 Å from its relaxed structure's.", "segregation_energy_on_the_site_nearest_the_fault's_middle_eV": {"r2SCAN": -0.253, "PBEsol": -0.17, "RPBE": -0.182}, "agreement": "The methods agree on the sign. They span 0.083, or 41% of their mean size.", "lowest_site_near_the_fault": {"height_ang": -1.37, "segregation_energy_eV": {"r2SCAN": -0.675, "PBEsol": -0.519, "RPBE": -0.527}}, "sites": [{"height_ang": 0.0, "segregation_energy_eV": {"r2SCAN": -0.253, "PBEsol": -0.17, "RPBE": -0.182}, "r2SCAN": {"without_the_guest": {"neighbours_ang": "2 W at 2.744, 6 W at 2.787, 4 W at 3.190, 2 W at 3.215", "bader_charge_e": 0.02}, "neighbours_ang": "1 W at 2.723, 2 W at 2.739, 4 W at 2.784, 1 W at 2.795, 6 W at 3.244", "move_off_the_site_ang": 0.02, "bader_charge_e": -0.78, "segregation_on_the_coarser_mesh_eV": -0.251}}, {"height_ang": -1.37, "segregation_energy_eV": {"r2SCAN": -0.675, "PBEsol": -0.519, "RPBE": -0.527}, "r2SCAN": {"without_the_guest": {"neighbours_ang": "1 W at 2.721, 2 W at 2.729, 3 W at 2.743, 2 W at 2.788, 1 W at 3.154, 2 W at 3.161, 2 W at 3.190", "bader_charge_e": -0.02}, "neighbours_ang": "2 W at 2.689, 3 W at 2.701, 1 W at 2.837, 2 W at 2.867, 1 W at 3.139, 2 W at 3.192, 2 W at 3.222", "move_off_the_site_ang": 0.06, "bader_charge_e": -0.81, "segregation_on_the_coarser_mesh_eV": -0.679}}, {"height_ang": -2.63, "segregation_energy_eV": {"r2SCAN": -0.021}, "r2SCAN": {"without_the_guest": {"neighbours_ang": "2 W at 2.729, 3 W at 2.743, 2 W at 2.752, 1 W at 2.785, 4 W at 3.163, 1 W at 3.172, 1 W at 3.215", "bader_charge_e": 0.0}, "neighbours_ang": "2 W at 2.697, 2 W at 2.737, 1 W at 2.776, 2 W at 2.809, 1 W at 2.824, 2 W at 3.188, 2 W at 3.204, 2 W at 3.239", "move_off_the_site_ang": 0.06, "bader_charge_e": -0.76, "segregation_on_the_coarser_mesh_eV": -0.007}}, {"height_ang": -7.81, "segregation_energy_eV": {"r2SCAN": 0.017}, "r2SCAN": {"without_the_guest": {"neighbours_ang": "7 W at 2.745, 1 W at 2.749, 6 W at 3.170", "bader_charge_e": 0.0}, "neighbours_ang": "2 W at 2.756, 3 W at 2.762, 3 W at 2.769, 3 W at 3.190, 3 W at 3.200", "move_off_the_site_ang": 0.01, "bader_charge_e": -0.75, "segregation_on_the_coarser_mesh_eV": 0.038}}, {"height_ang": -9.11, "role": "the reference", "stands_at_eV": 0.0, "r2SCAN": {"without_the_guest": {"neighbours_ang": "8 W at 2.745, 6 W at 3.169", "bader_charge_e": 0.0}, "neighbours_ang": "4 W at 2.760, 4 W at 2.766, 4 W at 3.194, 2 W at 3.197", "move_off_the_site_ang": 0.0, "bader_charge_e": -0.75}}], "relaxation_volume_at_the_reference_from_the_cell's_pressure_r2SCAN_ang3": -0.1, "clean_fault_r2SCAN": {"energy_mJ_per_m2": 827, "expansion_along_the_normal_ang": 0.09, "volume_for_each_site_ang3": 16.0}, "perfect_crystal_r2SCAN": {"space_group": "Im-3m (229)", "unstrained_cell_to_which_the_indices_refer": {"a_ang": 3.169, "b_ang": 3.169, "c_ang": 3.169, "alpha": 90.0, "beta": 90.0, "gamma": 90.0}, "bulk_modulus_at_fixed_shape_and_sites_GPa": 319}, "structures_r2SCAN": {"about": "The atoms are those nearest the guest, in Å from it, with z along the fault's normal.", "cell_ang": [[0.0, -8.963, 0.0], [8.233, 4.482, 0.0], [0.0, 0.0, 36.425]], "at_a_height_of_0.0_ang": ["Se 0.000 0.000 0.000", "W 2.723 0.000 0.000", "W -0.906 0.000 -2.585", "W -0.906 0.000 2.585", "W 0.898 -2.246 -1.379", "W 0.897 -2.246 1.379", "W 0.898 2.246 -1.379", "W 0.897 2.246 1.379", "W -2.795 0.000 0.000", "W -1.869 2.270 -1.365", "W -1.869 -2.270 -1.365", "W -1.870 2.270 1.366", "W -1.870 -2.270 1.366", "W 1.842 0.000 -2.673", "W 1.841 0.000 2.673", "W 3.636 -2.234 1.369", "W 3.636 2.234 1.369", "W 3.636 -2.234 -1.369", "W -0.048 -4.482 0.000", "W 3.636 2.234 -1.369", "W -3.669 0.000 -2.626", "W -3.669 0.000 2.626", "W 0.000 -2.240 -3.927", "W 0.000 -2.240 3.927", "W 0.000 2.240 -3.927", "W 0.000 2.240 3.927"], "at_the_reference": ["Se 0.000 0.000 0.000", "W 2.758 0.000 0.001", "W -2.758 0.000 -0.001", "W -0.922 0.000 -2.604", "W 0.922 0.000 2.604", "W -0.920 2.261 1.301", "W 0.920 2.261 -1.301", "W -0.920 -2.261 1.301", "W 0.920 -2.261 -1.301", "W -1.840 0.000 2.609", "W 1.840 0.000 -2.609", "W -1.850 2.256 -1.306", "W -1.850 -2.256 -1.306", "W 1.850 2.256 1.306", "W 1.850 -2.256 1.306", "W -3.646 -2.236 1.297", "W 3.646 2.236 -1.297", "W -3.646 2.236 1.297", "W 3.646 -2.236 -1.297", "W 0.003 2.241 3.880", "W -0.003 2.241 -3.880", "W 0.003 -2.241 3.880", "W -0.003 -2.241 -3.880", "W 0.000 4.482 0.000", "W 3.665 0.000 2.584", "W -3.665 0.000 -2.584"]}, "run_times": ["r²SCAN relaxation of the perfect crystal, in the DFT code (1 atoms): 11 s on 8 vCPUs (AMD EPYC).", "a search of a boundary's structures on the learned potential PET-MAD (28 atoms): 39 s on 16 vCPUs (Intel Xeon).", "r²SCAN relaxation of a fault, with single points of it and of the perfect crystal, in the DFT code (28 atoms): 978 s on 16 vCPUs (AMD EPYC).", "a search of a guest's sites and forms on the learned potential PET-MAD (168 atoms): 67 s on 16 vCPUs (AMD EPYC).", "r²SCAN runs of the wide cell without a guest, in the DFT code, 2 runs (168 atoms): 119 to 742 s each on 16 vCPUs (AMD EPYC).", "r²SCAN relaxation and single point of a guest at one site, in the DFT code, 5 runs (168 atoms): 1,142 to 1,766 s each on 32 vCPUs (AMD EPYC).", "PBEsol search for the perfect crystal's volume, in the DFT code (1 atoms): 5 s on 8 vCPUs (AMD EPYC).", "PBEsol single points on r²SCAN's structures, in the DFT code, 3 runs (168 atoms): 1,287 to 1,363 s each on 16 vCPUs (Intel Xeon 6975P-C).", "RPBE search for the perfect crystal's volume, in the DFT code (1 atoms): 5 s on 8 vCPUs (AMD EPYC).", "RPBE single points on r²SCAN's structures, in the DFT code, 3 runs (168 atoms): 1,442 to 1,533 s each on 16 vCPUs (Intel Xeon 6975P-C)."]}